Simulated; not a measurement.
{"series": "On bare β-Ga₂O₃(010), HL hands one L to one Ga atom, while the rest of it bonds to an O atom", "what_changes": "the ligand L", "about": "These values are gathered from the members' own records, and the series may have further members that aren't given here. A pair of members is compared in the methods that have both. The methods disagree on it if two put it in opposite orders, each by more than any stated margin, and it's otherwise too close to tell if one is within that margin. Signs are counted likewise. A percentage is null where the mean size is within the margin. Agreement between methods doesn't show that they're right.", "quantities": [{"quantity": "the adsorption energy, in eV", "methods_and_checks": ["A model of a step in thermal atomic layer etching. Materials and reagents are varied systematically, so this pair needn't be a known or workable etch. A star marks what is bound to the surface. Each gas is the one written molecule, though some would condense or form dimers, as those of Al and Ga do strongly. Plane-wave PAW DFT on slabs in the DFT code, with no zero-point terms. A learned potential proposed the structures, r²SCAN+rVV10 converged them, and any other method is a single point on those. This sort of step hasn't been checked against measurements on surfaces. RPBE has no dispersion term, so can put a state that dispersion binds, as it does a large adsorbed molecule, far too high. The methods' agreement is therefore also counted without it. A search with twice the effort and another seed led DFT to a highest saddle or a product over 0.1 eV lower in 8 of 28 repeated cases (by up to 1.19 eV), and to another sort of outcome in 3. On bare oxides alone, it found a lower one in 4 of 7."], "members": [{"member": "acac", "note": "O* + Hacac → O–H* + acac*. acac is acetylacetonate. It's on the prepared surface, which can rebuild to a lower form. ", "r²SCAN+rVV10": -2.02, "HSE06-D3(BJ)": -1.87, "rev-vdW-DF2": -1.6, "RPBE": -0.31, "ωB97M-V": -2.01}, {"member": "acnac", "note": "O* + Hacnac → O–H* + acnac*. acnac is 4-iminopent-2-en-2-olate. It's on the prepared surface, which can rebuild to a lower form.", "r²SCAN+rVV10": -2.64, "HSE06-D3(BJ)": -2.53, "rev-vdW-DF2": -2.2, "RPBE": -0.88, "ωB97M-V": -2.64}, {"member": "tfac", "note": "O* + Htfac → O–H* + tfac*. tfac is trifluoroacetylacetonate. It's on the prepared surface, which can rebuild to a lower form.", "r²SCAN+rVV10": -1.8, "HSE06-D3(BJ)": -1.54, "rev-vdW-DF2": -1.32, "RPBE": 0.13, "ωB97M-V": -1.77}], "agreement": {"margin": 0.03, "all methods but RPBE": {"on_each_member's_sign": {"agree": 3, "disagree": 0}, "on_each_pair's_order": {"agree": 3, "disagree": 0}}, "all methods": {"on_each_member's_sign": {"agree": 2, "disagree": 1}, "on_each_pair's_order": {"agree": 3, "disagree": 0}}, "HSE06-D3(BJ) against r²SCAN+rVV10": {"on_each_member's_sign": {"agree": 3, "disagree": 0}, "on_each_pair's_order": {"agree": 3, "disagree": 0}, "mean_difference": 0.173, "mean_absolute_difference_as_percent_of_the_mean_size": 8.0, "mean_absolute_difference_in_changes_between_members_as_percent_of_their_mean_size": 17.9}, "rev-vdW-DF2 against r²SCAN+rVV10": {"on_each_member's_sign": {"agree": 3, "disagree": 0}, "on_each_pair's_order": {"agree": 3, "disagree": 0}, "mean_difference": 0.447, "mean_absolute_difference_as_percent_of_the_mean_size": 20.7, "mean_absolute_difference_in_changes_between_members_as_percent_of_their_mean_size": 7.1}, "ωB97M-V against r²SCAN+rVV10": {"on_each_member's_sign": {"agree": 3, "disagree": 0}, "on_each_pair's_order": {"agree": 3, "disagree": 0}, "mean_difference": 0.0133, "mean_absolute_difference_as_percent_of_the_mean_size": 0.6, "mean_absolute_difference_in_changes_between_members_as_percent_of_their_mean_size": 3.6}, "RPBE against r²SCAN+rVV10": {"on_each_member's_sign": {"agree": 2, "disagree": 1}, "on_each_pair's_order": {"agree": 3, "disagree": 0}, "mean_difference": 1.8, "mean_absolute_difference_as_percent_of_the_mean_size": 83.6, "mean_absolute_difference_in_changes_between_members_as_percent_of_their_mean_size": 26.2}}}, {"quantity": "the reaction energy, in eV", "methods_and_checks": ["A model of a step in thermal atomic layer etching. Materials and reagents are varied systematically, so this pair needn't be a known or workable etch. A star marks what is bound to the surface. Each gas is the one written molecule, though some would condense or form dimers, as those of Al and Ga do strongly. Plane-wave PAW DFT on slabs in the DFT code, with no zero-point terms. A learned potential proposed the structures, r²SCAN+rVV10 converged them, and any other method is a single point on those. This sort of step hasn't been checked against measurements on surfaces. RPBE has no dispersion term, so can put a state that dispersion binds, as it does a large adsorbed molecule, far too high. The methods' agreement is therefore also counted without it. A search with twice the effort and another seed led DFT to a highest saddle or a product over 0.1 eV lower in 8 of 28 repeated cases (by up to 1.19 eV), and to another sort of outcome in 3. On bare oxides alone, it found a lower one in 4 of 7."], "members": [{"member": "acac", "note": "O* + Hacac → O–H* + acac*. acac is acetylacetonate. It's on the prepared surface, which can rebuild to a lower form. The surface after is in the lowest form that was found with the ligand on that atom, and not the path's own. The surface's own O may have changed sites or bonds in it. In that form, 1 of the surface's own O has changed site. That state's energy includes this, on which the methods can differ much.", "r²SCAN+rVV10": -3.84, "rev-vdW-DF2": -3.28, "RPBE": -2.25, "HSE06-D3(BJ)": -3.82, "ωB97M-V": -3.91}, {"member": "acnac", "note": "O* + Hacnac → O–H* + acnac*. acnac is 4-iminopent-2-en-2-olate. It's on the prepared surface, which can rebuild to a lower form. The surface after is in the lowest form that was found with the ligand on that atom, and not the path's own. In that form the metal atom has moved by 1.4 Å, and the value includes that. The surface's own O may have changed sites or bonds in it. In that form, 1 of the surface's own O has changed site. That state's energy includes this, on which the methods can differ much.", "r²SCAN+rVV10": -4.05, "rev-vdW-DF2": -3.55, "RPBE": -2.36, "HSE06-D3(BJ)": -4.1, "ωB97M-V": -4.21}, {"member": "hfac", "note": "O* + Hhfac → O–H* + hfac*. hfac is hexafluoroacetylacetonate. It's on the prepared surface, which can rebuild to a lower form. The surface after is in the lowest form that was found with the ligand on that atom, and not the path's own. The surface's own O may have changed sites or bonds in it. In that form, 1 of the surface's own O has changed site. That state's energy includes this, on which the methods can differ much.", "r²SCAN+rVV10": -3.53, "rev-vdW-DF2": -2.89, "RPBE": -1.81, "HSE06-D3(BJ)": -3.41, "ωB97M-V": -3.53}, {"member": "tfac", "note": "O* + Htfac → O–H* + tfac*. tfac is trifluoroacetylacetonate. It's on the prepared surface, which can rebuild to a lower form. The surface after is in the lowest form that was found with the ligand on that atom, and not the path's own. The surface's own O may have changed sites or bonds in it. In that form, 1 of the surface's own O has changed site. That state's energy includes this, on which the methods can differ much.", "r²SCAN+rVV10": -3.62, "rev-vdW-DF2": -3.06, "RPBE": -1.94, "HSE06-D3(BJ)": -3.57, "ωB97M-V": -3.76}], "agreement": {"margin": 0.03, "all methods but RPBE": {"on_each_member's_sign": {"agree": 4, "disagree": 0}, "on_each_pair's_order": {"agree": 6, "disagree": 0}}, "all methods": {"on_each_member's_sign": {"agree": 4, "disagree": 0}, "on_each_pair's_order": {"agree": 6, "disagree": 0}}, "rev-vdW-DF2 against r²SCAN+rVV10": {"on_each_member's_sign": {"agree": 4, "disagree": 0}, "on_each_pair's_order": {"agree": 6, "disagree": 0}, "mean_difference": 0.565, "mean_absolute_difference_as_percent_of_the_mean_size": 15.0, "mean_absolute_difference_in_changes_between_members_as_percent_of_their_mean_size": 23.6}, "HSE06-D3(BJ) against r²SCAN+rVV10": {"on_each_member's_sign": {"agree": 4, "disagree": 0}, "on_each_pair's_order": {"agree": 6, "disagree": 0}, "mean_difference": 0.035, "mean_absolute_difference_as_percent_of_the_mean_size": 1.6, "mean_absolute_difference_in_changes_between_members_as_percent_of_their_mean_size": 30.3}, "ωB97M-V against r²SCAN+rVV10": {"on_each_member's_sign": {"agree": 4, "disagree": 0}, "on_each_pair's_order": {"agree": 6, "disagree": 0}, "mean_difference": -0.0925, "mean_absolute_difference_as_percent_of_the_mean_size": 2.5, "mean_absolute_difference_in_changes_between_members_as_percent_of_their_mean_size": 30.9}, "RPBE against r²SCAN+rVV10": {"on_each_member's_sign": {"agree": 4, "disagree": 0}, "on_each_pair's_order": {"agree": 6, "disagree": 0}, "mean_difference": 1.67, "mean_absolute_difference_as_percent_of_the_mean_size": 44.4, "mean_absolute_difference_in_changes_between_members_as_percent_of_their_mean_size": 22.5}}}]}